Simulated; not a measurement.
{"series": "Guests in TaC, between the sites", "what_changes": "the guest", "about": "These values are gathered from the members' own records, and the series may have further members that aren't given here. A pair of members is compared in the methods that have both. The methods disagree on it if two put it in opposite orders, each by more than any stated margin, and it's otherwise too close to tell if one is within that margin. Signs are counted likewise. A percentage is null where the mean size is within the margin. Agreement between methods doesn't show that they're right.", "quantities": [{"quantity": "the solution energy from the guest's element, in eV", "methods_and_checks": ["Calculated in the DFT code at 0 K, at r²SCAN's structures, which began from a learned potential's search. The other methods are single points. These solution energies haven't been checked against measurements."], "members": [{"member": "Li", "r²SCAN": 4.44, "PBEsol": 4.45, "RPBE": 4.48, "optB86b-vdW": 4.38}, {"member": "Be", "r²SCAN": 3.64, "PBEsol": 3.49, "RPBE": 3.49, "optB86b-vdW": 3.48}, {"member": "Na", "r²SCAN": 10.95, "PBEsol": 11.31, "RPBE": 11.22, "optB86b-vdW": 10.99}, {"member": "Mg", "r²SCAN": 9.72, "PBEsol": 9.96, "RPBE": 9.73, "optB86b-vdW": 9.64}, {"member": "Al", "r²SCAN": 8.1, "PBEsol": 8.24, "RPBE": 8.0, "optB86b-vdW": 8.01}, {"member": "Si", "r²SCAN": 7.43, "PBEsol": 7.27, "RPBE": 7.25, "optB86b-vdW": 7.36}, {"member": "Ti", "r²SCAN": 8.9, "PBEsol": 9.0, "RPBE": 8.81, "optB86b-vdW": 8.78}, {"member": "V", "r²SCAN": 7.68, "PBEsol": 7.8, "RPBE": 7.58, "optB86b-vdW": 7.64}, {"member": "Cr", "r²SCAN": 7.33, "PBEsol": 7.08, "RPBE": 6.95, "optB86b-vdW": 6.98}, {"member": "Mn", "r²SCAN": 6.13, "PBEsol": 5.93, "RPBE": 5.86, "optB86b-vdW": 5.87}, {"member": "Fe", "r²SCAN": 5.69, "PBEsol": 5.1, "RPBE": 5.22, "optB86b-vdW": 5.12}, {"member": "Co", "r²SCAN": 4.68, "PBEsol": 4.49, "RPBE": 4.57, "optB86b-vdW": 4.51}, {"member": "Ni", "r²SCAN": 4.57, "PBEsol": 4.62, "RPBE": 4.67, "optB86b-vdW": 4.64}, {"member": "Cu", "r²SCAN": 6.32, "PBEsol": 6.37, "RPBE": 6.43, "optB86b-vdW": 6.4}, {"member": "Zn", "r²SCAN": 8.1, "PBEsol": 8.14, "RPBE": 8.2, "optB86b-vdW": 8.14}, {"member": "Ga", "note": "In its lowest form the guest has taken a host atom's site, and pushed that atom out.", "r²SCAN": 9.0, "PBEsol": 8.68, "RPBE": 8.75, "optB86b-vdW": 8.74}, {"member": "Ge", "note": "In its lowest form the guest has taken a host atom's site, and pushed that atom out.", "r²SCAN": 9.24, "PBEsol": 8.94, "RPBE": 8.91, "optB86b-vdW": 8.97}, {"member": "Nb", "r²SCAN": 11.83, "PBEsol": 11.87, "RPBE": 11.42, "optB86b-vdW": 11.63}, {"member": "Mo", "r²SCAN": 10.8, "PBEsol": 10.85, "RPBE": 10.39, "optB86b-vdW": 10.63}, {"member": "Ru", "r²SCAN": 8.91, "PBEsol": 9.11, "RPBE": 8.68, "optB86b-vdW": 8.95}, {"member": "Rh", "r²SCAN": 8.11, "PBEsol": 8.36, "RPBE": 7.99, "optB86b-vdW": 8.23}, {"member": "Pd", "note": "In its lowest form the guest has taken a host atom's site, and pushed that atom out.", "r²SCAN": 8.61, "PBEsol": 8.39, "RPBE": 8.29, "optB86b-vdW": 8.38}, {"member": "Ag", "note": "In its lowest form the guest has taken a host atom's site, and pushed that atom out.", "r²SCAN": 10.76, "PBEsol": 10.42, "RPBE": 10.39, "optB86b-vdW": 10.41}, {"member": "Cd", "note": "In its lowest form the guest has taken a host atom's site, and pushed that atom out.", "r²SCAN": 12.15, "PBEsol": 11.8, "RPBE": 11.8, "optB86b-vdW": 11.75}, {"member": "In", "note": "In its lowest form the guest has taken a host atom's site, and pushed that atom out.", "r²SCAN": 12.91, "PBEsol": 12.59, "RPBE": 12.58, "optB86b-vdW": 12.56}, {"member": "Sn", "note": "In its lowest form the guest has taken a host atom's site, and pushed that atom out.", "r²SCAN": 13.19, "PBEsol": 12.85, "RPBE": 12.72, "optB86b-vdW": 12.8}, {"member": "Sb", "note": "In its lowest form the guest has taken a host atom's site, and pushed that atom out.", "r²SCAN": 13.36, "PBEsol": 12.98, "RPBE": 12.83, "optB86b-vdW": 12.95}, {"member": "W", "r²SCAN": 11.63, "PBEsol": 11.7, "RPBE": 11.22, "optB86b-vdW": 11.44}, {"member": "Re", "r²SCAN": 10.56, "PBEsol": 10.75, "RPBE": 10.24, "optB86b-vdW": 10.52}, {"member": "Os", "r²SCAN": 10.11, "PBEsol": 10.34, "RPBE": 9.8, "optB86b-vdW": 10.12}, {"member": "Ir", "note": "In its lowest form the guest has taken a host atom's site, and pushed that atom out.", "r²SCAN": 9.19, "PBEsol": 9.22, "RPBE": 8.87, "optB86b-vdW": 9.08}, {"member": "Pt", "note": "In its lowest form the guest has taken a host atom's site, and pushed that atom out.", "r²SCAN": 8.72, "PBEsol": 8.71, "RPBE": 8.43, "optB86b-vdW": 8.62}, {"member": "Au", "note": "In its lowest form the guest has taken a host atom's site, and pushed that atom out.", "r²SCAN": 10.33, "PBEsol": 10.14, "RPBE": 9.97, "optB86b-vdW": 10.09}], "agreement": {"margin": 0.05, "PBEsol against r²SCAN": {"on_each_member's_sign": {"agree": 33, "disagree": 0}, "on_each_pair's_order": {"agree": 511, "disagree": 8, "too_close_to_tell": 9}, "mean_difference": -0.0648, "mean_absolute_difference_as_percent_of_the_mean_size": 2.2, "mean_absolute_difference_in_changes_between_members_as_percent_of_their_mean_size": 8.9}, "RPBE against r²SCAN": {"on_each_member's_sign": {"agree": 33, "disagree": 0}, "on_each_pair's_order": {"agree": 519, "disagree": 2, "too_close_to_tell": 7}, "mean_difference": -0.223, "mean_absolute_difference_as_percent_of_the_mean_size": 2.9, "mean_absolute_difference_in_changes_between_members_as_percent_of_their_mean_size": 7.4}, "optB86b-vdW against r²SCAN": {"on_each_member's_sign": {"agree": 33, "disagree": 0}, "on_each_pair's_order": {"agree": 516, "disagree": 3, "too_close_to_tell": 9}, "mean_difference": -0.16, "mean_absolute_difference_as_percent_of_the_mean_size": 2.1, "mean_absolute_difference_in_changes_between_members_as_percent_of_their_mean_size": 6.4}}}, {"quantity": "the migration barrier as an interstitial, along the easiest direction, in eV", "methods_and_checks": ["Calculated in the DFT code at 0 K, at r²SCAN's structures, which began from a learned potential's search. The other methods are single points. Interstitials' barriers in compounds haven't been checked against measurements."], "members": [{"member": "Li", "r²SCAN": 1.84, "PBEsol": 1.94, "RPBE": 1.79, "optB86b-vdW": 1.88}, {"member": "Be", "r²SCAN": 2.22, "PBEsol": 2.36, "RPBE": 2.18, "optB86b-vdW": 2.24}, {"member": "Na", "r²SCAN": 0.93, "PBEsol": 0.93, "RPBE": 0.84, "optB86b-vdW": 0.93}, {"member": "Mg", "r²SCAN": 1.68, "PBEsol": 1.68, "RPBE": 1.59, "optB86b-vdW": 1.68}, {"member": "Al", "r²SCAN": 2.5, "PBEsol": 2.47, "RPBE": 2.36, "optB86b-vdW": 2.44}, {"member": "Si", "r²SCAN": 3.04, "PBEsol": 3.01, "RPBE": 2.85, "optB86b-vdW": 2.91}, {"member": "Ti", "r²SCAN": 0.71, "PBEsol": 0.6, "RPBE": 0.64, "optB86b-vdW": 0.64}, {"member": "V", "r²SCAN": 0.99, "PBEsol": 0.87, "RPBE": 0.92, "optB86b-vdW": 0.89}, {"member": "Cr", "r²SCAN": 1.29, "PBEsol": 1.22, "RPBE": 1.22, "optB86b-vdW": 1.21}, {"member": "Mn", "r²SCAN": 1.88, "PBEsol": 1.63, "RPBE": 1.63, "optB86b-vdW": 1.58}, {"member": "Fe", "r²SCAN": 2.06, "PBEsol": 2.12, "RPBE": 2.0, "optB86b-vdW": 2.02}, {"member": "Co", "r²SCAN": 2.47, "PBEsol": 2.55, "RPBE": 2.38, "optB86b-vdW": 2.42}, {"member": "Ni", "r²SCAN": 2.55, "PBEsol": 2.65, "RPBE": 2.45, "optB86b-vdW": 2.51}, {"member": "Cu", "r²SCAN": 2.39, "PBEsol": 2.49, "RPBE": 2.28, "optB86b-vdW": 2.36}, {"member": "Zn", "r²SCAN": 2.23, "PBEsol": 2.31, "RPBE": 2.1, "optB86b-vdW": 2.19}, {"member": "Ga", "note": "In its lowest form the guest has taken a host atom's site, and pushed that atom out.", "r²SCAN": 2.51, "PBEsol": 2.85, "RPBE": 2.62, "optB86b-vdW": 2.69}, {"member": "Ge", "note": "In its lowest form the guest has taken a host atom's site, and pushed that atom out.", "r²SCAN": 3.45, "PBEsol": 3.57, "RPBE": 3.41, "optB86b-vdW": 3.48}, {"member": "Nb", "r²SCAN": 0.37, "PBEsol": 0.42, "RPBE": 0.39, "optB86b-vdW": 0.41}, {"member": "Mo", "r²SCAN": 0.53, "PBEsol": 0.52, "RPBE": 0.52, "optB86b-vdW": 0.53}, {"member": "Ru", "r²SCAN": 1.15, "PBEsol": 1.12, "RPBE": 1.13, "optB86b-vdW": 1.11}, {"member": "Rh", "r²SCAN": 1.72, "PBEsol": 1.68, "RPBE": 1.63, "optB86b-vdW": 1.63}, {"member": "Pd", "note": "In its lowest form the guest has taken a host atom's site, and pushed that atom out.", "r²SCAN": 2.15, "PBEsol": 2.52, "RPBE": 2.27, "optB86b-vdW": 2.37}, {"member": "Ag", "note": "In its lowest form the guest has taken a host atom's site, and pushed that atom out.", "r²SCAN": 2.62, "PBEsol": 2.96, "RPBE": 2.74, "optB86b-vdW": 2.83}, {"member": "Cd", "note": "In its lowest form the guest has taken a host atom's site, and pushed that atom out.", "r²SCAN": 2.9, "PBEsol": 3.3, "RPBE": 3.05, "optB86b-vdW": 3.15}, {"member": "In", "note": "In its lowest form the guest has taken a host atom's site, and pushed that atom out.", "r²SCAN": 3.22, "PBEsol": 3.64, "RPBE": 3.37, "optB86b-vdW": 3.48}, {"member": "Sn", "note": "In its lowest form the guest has taken a host atom's site, and pushed that atom out.", "r²SCAN": 3.79, "PBEsol": 4.12, "RPBE": 3.86, "optB86b-vdW": 3.99}, {"member": "Sb", "note": "In its lowest form the guest has taken a host atom's site, and pushed that atom out.", "r²SCAN": 4.29, "PBEsol": 4.44, "RPBE": 4.16, "optB86b-vdW": 4.32}, {"member": "W", "r²SCAN": 0.56, "PBEsol": 0.53, "RPBE": 0.56, "optB86b-vdW": 0.54}, {"member": "Re", "r²SCAN": 1.02, "PBEsol": 0.89, "RPBE": 1.0, "optB86b-vdW": 0.95}, {"member": "Os", "r²SCAN": 1.32, "PBEsol": 1.25, "RPBE": 1.3, "optB86b-vdW": 1.25}, {"member": "Ir", "note": "In its lowest form the guest has taken a host atom's site, and pushed that atom out.", "r²SCAN": 1.8, "PBEsol": 2.02, "RPBE": 1.85, "optB86b-vdW": 1.93}, {"member": "Pt", "note": "In its lowest form the guest has taken a host atom's site, and pushed that atom out.", "r²SCAN": 2.7, "PBEsol": 2.94, "RPBE": 2.74, "optB86b-vdW": 2.84}, {"member": "Au", "note": "In its lowest form the guest has taken a host atom's site, and pushed that atom out.", "r²SCAN": 3.38, "PBEsol": 3.63, "RPBE": 3.4, "optB86b-vdW": 3.52}], "agreement": {"margin": 0.05, "PBEsol against r²SCAN": {"on_each_member's_sign": {"agree": 33, "disagree": 0}, "on_each_pair's_order": {"agree": 499, "disagree": 7, "too_close_to_tell": 22}, "mean_difference": 0.09, "mean_absolute_difference_as_percent_of_the_mean_size": 7.0, "mean_absolute_difference_in_changes_between_members_as_percent_of_their_mean_size": 17.1}, "RPBE against r²SCAN": {"on_each_member's_sign": {"agree": 33, "disagree": 0}, "on_each_pair's_order": {"agree": 505, "disagree": 4, "too_close_to_tell": 19}, "mean_difference": -0.0312, "mean_absolute_difference_as_percent_of_the_mean_size": 4.0, "mean_absolute_difference_in_changes_between_members_as_percent_of_their_mean_size": 9.5}, "optB86b-vdW against r²SCAN": {"on_each_member's_sign": {"agree": 33, "disagree": 0}, "on_each_pair's_order": {"agree": 502, "disagree": 5, "too_close_to_tell": 21}, "mean_difference": 0.02, "mean_absolute_difference_as_percent_of_the_mean_size": 4.6, "mean_absolute_difference_in_changes_between_members_as_percent_of_their_mean_size": 12.1}}}]}